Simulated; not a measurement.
{"series": "Local modes of B_Si–P_Si(0) across hosts", "what_changes": "the host", "about": "These values are gathered from the members' own records, and the series may have further members that aren't given here. A pair of members is compared in the methods that have both. The methods disagree on it if two put it in opposite orders, each by more than any stated margin, and it's otherwise too close to tell if one is within that margin. Signs are counted likewise. A percentage is null where the mean size is within the margin. Agreement between methods doesn't show that they're right.", "quantities": [{"quantity": "the harmonic wavenumber of the highest local vibrational mode of the defect's light atoms and their neighbours, in cm⁻¹", "methods_and_checks": ["Plane-wave PAW DFT in VASP, by finite displacements, in cells of 64 to 224 sites. Each method relaxes the defect itself, on one fixed lattice. A mode counts as local only outside the host's phonon bands, so a defect with none may still vibrate faster than one whose mode lies in a gap between them. Another method's value is for the mode that is highest in r²SCAN, though it may not be that method's own highest. It's r²SCAN's value times their ratio, which may be from a smaller cell or fewer k-points. A small v is a vacancy. For modes of heavier atoms, r²SCAN passed a check against 45 measured lines in semiconductors, with none in an oxide. It found no mode for one. Its harmonic values of the rest were 2.0% off on average and 9% at worst, and its changes between defects in one host were 8% off, with the right sign in 269 of the 270 that were over 3%. HSE06 was about 2% off, and PBEsol and RPBE 3 to 4% too low."], "members": [{"member": "3C-SiC", "note": "In r²SCAN it lies in the gap between the host's phonon bands, from 644 to 743 cm⁻¹. It's mostly a motion of the atoms about the light ones.", "r²SCAN": 721.0, "HSE06": 728.0, "PBEsol": 712.0, "RPBE": 718.0}, {"member": "4H-SiC", "note": "In r²SCAN it lies in the gap between the host's phonon bands, from 627 to 740 cm⁻¹. It's mostly a motion of the atoms about the light ones.", "r²SCAN": 719.0, "HSE06": 725.0, "PBEsol": 710.0, "RPBE": 717.0}, {"member": "hafnon, HfSiO₄", "note": "In r²SCAN it lies 2% above the host's phonon bands, but so near them that the longest longitudinal optical waves, which the cell lacks, may reach it. The light atom with the largest share is P (31%), which is nearest to O at 1.54 Å and O at 1.54 Å.", "r²SCAN": 1138.0, "HSE06": 1149.0, "PBEsol": 1117.0, "RPBE": 1126.0}, {"member": "orthorhombic Si₂N₂O", "note": "In r²SCAN it lies 3% above the host's phonon bands, but so near them that the longest longitudinal optical waves, which the cell lacks, may reach it. The light atom with the largest share is P (34%), which is nearest to O at 1.48 Å and N at 1.68 Å.", "r²SCAN": 1240.0, "HSE06": 1261.0, "PBEsol": 1203.0, "RPBE": 1195.0}, {"member": "α-quartz SiO₂", "note": "In r²SCAN it lies 9% above the host's phonon bands. The light atom with the largest share is B (51%), which is nearest to O at 1.37 Å and O at 1.37 Å.", "r²SCAN": 1338.0, "HSE06": 1357.0, "RPBE": 1291.0}, {"member": "β-Si₃N₄", "note": "In r²SCAN it lies in the gap between the host's phonon bands, from 735 to 854 cm⁻¹. It's mostly a motion of the atoms about the light ones.", "r²SCAN": 832.0, "HSE06": 837.0, "RPBE": 835.0}], "agreement": {"margin": 10.0, "all methods": {"on_each_member's_sign": {"agree": 6, "disagree": 0}, "on_each_pair's_order": {"agree": 14, "disagree": 0, "too_close_to_tell": 1}}, "HSE06 against r²SCAN": {"on_each_member's_sign": {"agree": 6, "disagree": 0}, "on_each_pair's_order": {"agree": 14, "disagree": 0, "too_close_to_tell": 1}, "mean_difference": 11.5, "mean_absolute_difference_as_percent_of_the_mean_size": 1.2, "mean_absolute_difference_in_changes_between_members_as_percent_of_their_mean_size": 2.5}, "RPBE against r²SCAN": {"on_each_member's_sign": {"agree": 6, "disagree": 0}, "on_each_pair's_order": {"agree": 14, "disagree": 0, "too_close_to_tell": 1}, "mean_difference": -17.7, "mean_absolute_difference_as_percent_of_the_mean_size": 1.9, "mean_absolute_difference_in_changes_between_members_as_percent_of_their_mean_size": 7.8}, "PBEsol against r²SCAN": {"on_each_member's_sign": {"agree": 4, "disagree": 0}, "on_each_pair's_order": {"agree": 5, "disagree": 0, "too_close_to_tell": 1}, "mean_difference": -19.0, "mean_absolute_difference_as_percent_of_the_mean_size": 2.0, "mean_absolute_difference_in_changes_between_members_as_percent_of_their_mean_size": 4.8}}}]}